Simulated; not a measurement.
{"series": "Reactions with CH3C(O)OH in the gas: protolysis, by its H–CH3C(O)O, at a precursor's I", "what_changes": "the precursor, which may be a fragment of one or the product of its earlier exchanges, and may never have been made", "about": "These values are gathered from the members' own records, and the series may have further members that aren't given here. A pair of members is compared in the methods that have both. The methods disagree on it if two put it in opposite orders, each by more than any stated margin, and it's otherwise too close to tell if one is within that margin. Signs are counted likewise. A percentage is null where the mean size is within the margin. Agreement between methods doesn't show that they're right.", "quantities": [{"quantity": "the reaction's enthalpy at 298 K, in kJ/mol", "methods_and_checks": ["Single points in def2-TZVPD in PySCF, on ωB97X-D3(BJ) structures (or in a few cases ωB97X-V's) that the learned potential OrbMol-v2 proposed, with harmonic thermal terms. Each is one reaction of free molecules in the gas, which was listed by rule, and the pair may react faster in another way. Against measurements on small molecules, ωB97M-V missed three of our five marks. Its reaction enthalpies are off by 7 kJ/mol on average (8%) in 27 cases with no transition metal, which passed, and by 20 (24%) in 14 with one, which missed. Its 16 rates of abstraction are off threefold on average, which passed. Its 12 other rates are off twentyfold, and their changes between like cases by 106%, which missed. The worst are its only two of transition metals: Ti(NMe2)4 with NH3 is ten million times too slow, for no known reason, and Fe(CO)4 with H2, which changes spin, 20,000 times too fast. Its 20 activation energies are off by 7 kJ/mol (42%), which missed. In that order CCSD(T), which lacks that Ti case, is off by 6%, 16%, elevenfold, eightfold and 21%. Four more cases have no calculated rate. Nearly all the rates are of silanes and germanes, and none is of Mo, W, Ru, Rh or Ir, nor of an exchange between centres, a silylation, an addition to an oxo or a transfer of O."], "members": [{"member": "HfI4 + CH3C(O)OH → Hf(CH3C(O)O)I3 + HI", "ωB97M-V": -34.1, "PW6B95-D3(BJ)": -21.1, "PBE0-D3(BJ)": -17.1, "r²SCAN-D4": -28.2}, {"member": "SiH2I2 + CH3C(O)OH → SiH2IOC(CH3)(O) + HI", "ωB97M-V": -12.7, "PW6B95-D3(BJ)": -6.1, "PBE0-D3(BJ)": 1.4, "r²SCAN-D4": -8.6}, {"member": "TiI4 + CH3C(O)OH → Ti(CH3C(O)O)I3 + HI", "note": "Its own record has doubts.", "ωB97M-V": -6.2, "PBE0-D3(BJ)": 8.0, "r²SCAN-D4": -2.7}], "agreement": {"margin": 4.0, "all methods": {"on_each_member's_sign": {"agree": 1, "disagree": 1, "too_close_to_tell": 1}, "on_each_pair's_order": {"agree": 3, "disagree": 0}}, "PBE0-D3(BJ) against ωB97M-V": {"on_each_member's_sign": {"agree": 1, "disagree": 1, "too_close_to_tell": 1}, "on_each_pair's_order": {"agree": 3, "disagree": 0}, "mean_difference": 15.1, "mean_absolute_difference_as_percent_of_the_mean_size": 85.5, "mean_absolute_difference_in_changes_between_members_as_percent_of_their_mean_size": 10.4}, "r²SCAN-D4 against ωB97M-V": {"on_each_member's_sign": {"agree": 2, "disagree": 0, "too_close_to_tell": 1}, "on_each_pair's_order": {"agree": 3, "disagree": 0}, "mean_difference": 4.5, "mean_absolute_difference_as_percent_of_the_mean_size": 25.5, "mean_absolute_difference_in_changes_between_members_as_percent_of_their_mean_size": 8.6}, "PW6B95-D3(BJ) against ωB97M-V": {"on_each_member's_sign": {"agree": 2, "disagree": 0}, "on_each_pair's_order": {"agree": 1, "disagree": 0}, "mean_difference": 9.8, "mean_absolute_difference_as_percent_of_the_mean_size": 41.9, "mean_absolute_difference_in_changes_between_members_as_percent_of_their_mean_size": 29.9}}}, {"quantity": "the enthalpy of the fastest path's highest saddle over the free reactants at 298 K, in kJ/mol", "methods_and_checks": ["Single points in def2-TZVPD in PySCF, on ωB97X-D3(BJ) structures (or in a few cases ωB97X-V's) that the learned potential OrbMol-v2 proposed, with harmonic thermal terms. Each is one reaction of free molecules in the gas, which was listed by rule, and the pair may react faster in another way. Against measurements on small molecules, ωB97M-V missed three of our five marks. Its reaction enthalpies are off by 7 kJ/mol on average (8%) in 27 cases with no transition metal, which passed, and by 20 (24%) in 14 with one, which missed. Its 16 rates of abstraction are off threefold on average, which passed. Its 12 other rates are off twentyfold, and their changes between like cases by 106%, which missed. The worst are its only two of transition metals: Ti(NMe2)4 with NH3 is ten million times too slow, for no known reason, and Fe(CO)4 with H2, which changes spin, 20,000 times too fast. Its 20 activation energies are off by 7 kJ/mol (42%), which missed. In that order CCSD(T), which lacks that Ti case, is off by 6%, 16%, elevenfold, eightfold and 21%. Four more cases have no calculated rate. Nearly all the rates are of silanes and germanes, and none is of Mo, W, Ru, Rh or Ir, nor of an exchange between centres, a silylation, an addition to an oxo or a transfer of O."], "members": [{"member": "HfI4 + CH3C(O)OH → Hf(CH3C(O)O)I3 + HI", "ωB97M-V": -5.9, "PW6B95-D3(BJ)": -1.4, "PBE0-D3(BJ)": -1.5, "r²SCAN-D4": -9.2}, {"member": "SiH2I2 + CH3C(O)OH → SiH2IOC(CH3)(O) + HI", "ωB97M-V": 42.6, "PW6B95-D3(BJ)": 43.4, "PBE0-D3(BJ)": 37.8, "r²SCAN-D4": 35.3}, {"member": "TiI4 + CH3C(O)OH → Ti(CH3C(O)O)I3 + HI", "note": "Its own record has doubts.", "ωB97M-V": 14.8, "PBE0-D3(BJ)": 13.6, "r²SCAN-D4": 14.2}], "agreement": {"margin": 4.0, "all methods": {"on_each_member's_sign": {"agree": 2, "disagree": 0, "too_close_to_tell": 1}, "on_each_pair's_order": {"agree": 3, "disagree": 0}}, "PBE0-D3(BJ) against ωB97M-V": {"on_each_member's_sign": {"agree": 2, "disagree": 0, "too_close_to_tell": 1}, "on_each_pair's_order": {"agree": 3, "disagree": 0}, "mean_difference": -0.533, "mean_absolute_difference_as_percent_of_the_mean_size": 16.4, "mean_absolute_difference_in_changes_between_members_as_percent_of_their_mean_size": 19.0}, "r²SCAN-D4 against ωB97M-V": {"on_each_member's_sign": {"agree": 3, "disagree": 0}, "on_each_pair's_order": {"agree": 3, "disagree": 0}, "mean_difference": -3.73, "mean_absolute_difference_as_percent_of_the_mean_size": 17.7, "mean_absolute_difference_in_changes_between_members_as_percent_of_their_mean_size": 13.8}, "PW6B95-D3(BJ) against ωB97M-V": {"on_each_member's_sign": {"agree": 1, "disagree": 0, "too_close_to_tell": 1}, "on_each_pair's_order": {"agree": 1, "disagree": 0}, "mean_difference": 2.65, "mean_absolute_difference_as_percent_of_the_mean_size": 10.9, "mean_absolute_difference_in_changes_between_members_as_percent_of_their_mean_size": 7.6}}}]}